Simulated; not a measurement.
{"material": "P2₁2₁2₁ BaSiO₃(001) on I-42d AgAlTe₂(110)", "family": "junctions of semiconductors and insulators", "design": {"substrate": "AgAlTe2", "film": "BaSiO3", "fit": 1}, "method": "One abrupt interface between two stoichiometric slabs in vacuum, at 0 K, with the film strained to the substrate. Indices are on the axes of each space group's standard setting. Each crystal was relaxed beforehand in r²SCAN+rVV10 in VASP. The learned potential PET-MAD ranked its faces and endings, and with D3 chose the arrangement, and but for magnetic metals and some other magnets set the film's thinning and inner displacements and each slab's far face, which DFT holds as they are. r²SCAN+rVV10 in our DFT code (PAW, 480 eV, dipole correction) relaxed up to 6 Å on each side of the interface, and the same atoms of each slab alone, for up to three pairs of endings. The values are those of the pair with the highest work of separation less the cost of its two cuts, which is the potential's less what the bare slabs gain in DFT. Band edges are those of the unstrained bulk crystals in HSE06, plus any spin–orbit shift from r²SCAN in VASP, lined up by the atoms' potentials in each slab's middle, and followed to the interface along any field there.", "check_against_measurements": {"summary": "The valence offsets were compared with published measurements on 103 pairs, whatever face was measured, and the conduction offsets on 40, many of them derived from measured gaps. They were 0.91 and 0.93 eV off (root mean square). Half of the valence offsets were within 0.38 eV, but 19 missed by over 1 eV, and the worst by 3.9 eV. Sorted afterwards, those with a face that is said to be made neutral by a partly filled plane, or with a warning of a field, did no better than predicting no change, and those with a gap of over 6 eV were about 1.2 eV off. The work and the dipole are unchecked. About a fifth of the library was added after this comparison: most of its magnets, ordered alloys and semimetals, every crystal of over 24 atoms, and those with Pr, Nd or a noble gas.", "properties": {"valence offset": {"bar": "missed, with a mean error in a change of 0.92 eV, against a bar of 0.35 and 1.76 for predicting no change", "least_change_taken_as_resolved": "0.95 eV"}, "conduction offset": {"bar": "missed, with a mean error in a change of 0.70 eV, against a bar of 0.35 and 1.42 for predicting no change", "least_change_taken_as_resolved": "0.95 eV"}}}, "known_limit": "Our DFT code often warns that a k-mesh, which is shifted off Γ, lacks the crystal's symmetry. For 107 bulk crystals with that warning, the HSE06 gaps were within 0.1 eV of VASP's. Its effect on the slabs is untested.", "warnings": ["Nothing tests how far the two crystals would react in time, or whether this interface could be grown. Other faces, endings or oxygen contents can give very different values."], "caution": "Some of these results are doubtful; see the notes after them.", "substrate": {"formula": "AgAlTe2", "space_group": "I-42d", "lattice_lengths_A": [6.338, 6.338, 12.03], "face": "(110)", "cells_in_the_ending": 1, "outer_planes_before_relaxing": "AgAlTe₂, AgAlTe₂ at 2.3 Å", "on_the_relaxed_bare_face": "each element's outermost atom lies at a depth of 0.0 Å for Te, 1.3 Å for Al and 1.3 Å for Ag", "hse06_gap_eV": 1.96, "r2scan_rvv10_gap_without_spin_orbit_coupling_eV": 1.71, "spin_orbit_coupling_included": true, "bare_ionisation_energy_eV": 5.51, "bare_electron_affinity_eV": 3.55}, "film": {"formula": "BaSiO3", "space_group": "P2_12_12_1", "lattice_lengths_A": [4.569, 5.577, 12.419], "face": "(001)", "cells_in_the_ending": 1, "outer_planes_before_relaxing": "O, Ba at 0.3 Å, SiO at 1.0 Å, O at 1.5 Å", "on_the_relaxed_bare_face": "each element's outermost atom lies at a depth of 0.0 Å for O, 0.3 Å for Ba and 1.0 Å for Si", "note": "The lattice lengths are the unstrained crystal's, and the bare levels the strained film's.", "hse06_gap_eV": 6.46, "r2scan_rvv10_gap_without_spin_orbit_coupling_eV": 5.34, "spin_orbit_coupling_included": true, "bare_ionisation_energy_eV": 6.51, "bare_electron_affinity_eV": 0.05}, "fit": "4 cells of BaSiO₃(001) on 2 of AgAlTe₂(110), with [1-10] along [1-11], in 107.8 Å² and 192 atoms; the film is strained by +4.4% and +1.4% in the plane and −1.9% along its normal", "values": {"valence_offset_eV": -2.8, "conduction_offset_eV": 1.7, "work_of_separation_J_per_m2": 0.51, "shortest_distance_across_A": 1.75, "interface_dipole_eV": -1.8, "alignment": "straddling (type I), with the lower conduction edge in AgAlTe₂ and the higher valence edge in AgAlTe₂"}, "standard_errors": {}, "definitions": {"valence_offset_eV": "The film's valence edge less the substrate's.", "conduction_offset_eV": "The film's conduction edge less the substrate's.", "work_of_separation_J_per_m2": "The energy to part the interface into two relaxed slabs, with the film still strained.", "shortest_distance_across_A": "The shortest distance between an atom of the substrate and one of the film.", "interface_dipole_eV": "How far joining raises the film's levels against the substrate's, from where a common vacuum level puts them."}, "search": ["the learned potential PET-MAD, with D3's dispersion, relaxed 32 placings, and has a work of separation of 0.53 J/m² for this one", "AgAlTe₂ ends, before relaxing and in one cell of its face, in AgAlTe₂, AgAlTe₂ at 2.3 Å", "BaSiO₃ ends, before relaxing and in one cell of its face, in O, Ba at 0.3 Å, SiO at 1.0 Å, O at 1.5 Å", "BaSiO₃ is chiral, and the search may have laid it in either hand"], "other_endings": [], "bonding": "shortest distance across 1.75 Å (O–Al, the film's atom first); contacts within 1.17 times their covalent radii and 0.7 Å of both atoms' shortest: O–Al 0.9 per nm² at 1.75 Å, O–Ag 0.9 per nm² at 2.31 Å, Ba–Te 2.8 per nm² at 3.32–3.56 Å, Ba–Ag 0.9 per nm² at 3.83 Å", "structure": {"cell_A": [[7.501, 0.0, 0.0], [3.209, 14.375, 0.0], [0.0, 0.0, 50.4]], "symbols": "Te Ag Al Te Te Ag Al Te Te Ag Al Te Te Ag Al Te Te Ag Al Te Te Ag Al Te Te Ag Al Te Te Ag Al Te Te Ag Al Te Te Ag Al Te Te Ag Al Te Te Ag Al Te Te Ag Al Te Te Ag Al Te Te Ag Al Te Te Ag Al Te Te Ag Al Te Te Ag Al Te O Ba O Si O O Si O Ba O O Ba O Si O O Si O Ba O O Ba O Si O O Si O Ba O O Ba O Si O O Si O Ba O O Ba O Si O O Si O Ba O O Ba O Si O O Si O Ba O O Ba O Si O O Si O Ba O O Ba O Si O O Si O Ba O O Ba O Si O O Si O Ba O O Ba O Si O O Si O Ba O O Ba O Si O O Si O Ba O O Ba O Si O O Si O Ba O", "substrate_atoms": 72, "positions_from_the_learned_potential_A": [[7.7, 2.84, 6.61], [7.16, 0.5, 7.88], [2.14, 3.8, 7.87], [2.62, 6.29, 7.26], [3.98, 2.7, 9.35], [6.84, 3.46, 9.16], [3.73, 0.08, 9.44], [6.65, 6.29, 9.58], [2.86, 6.36, 11.57], [2.68, 3.59, 11.66], [0.0, 0.0, 11.66], [7.58, 2.62, 11.75], [6.51, 6.22, 13.81], [3.75, -0.0, 13.9], [6.43, 3.59, 13.9], [3.94, 2.77, 14.0], [7.69, 2.77, 16.05], [0.0, 0.0, 16.14], [2.68, 3.59, 16.14], [2.76, 6.22, 16.24], [3.83, 2.62, 18.29], [6.43, 3.59, 18.39], [3.75, -0.0, 18.39], [6.62, 6.36, 18.48], [2.94, 6.22, 20.41], [2.74, 3.42, 20.85], [0.02, 0.07, 20.59], [7.53, 2.68, 20.77], [6.41, 6.22, 22.89], [7.23, 14.12, 23.1], [6.26, 3.59, 22.93], [3.84, 2.6, 23.3], [7.54, 2.84, 25.08], [6.98, 0.19, 24.37], [2.49, 3.84, 25.41], [2.96, 6.3, 24.95], [5.56, 10.03, 6.61], [5.01, 7.69, 7.88], [7.5, 10.99, 7.87], [7.98, 13.48, 7.26], [9.33, 9.89, 9.35], [4.7, 10.65, 9.16], [9.09, 7.27, 9.44], [4.51, 13.48, 9.58], [8.22, 13.55, 11.57], [8.03, 10.78, 11.66], [5.36, 7.19, 11.66], [5.43, 9.81, 11.75], [4.36, 13.4, 13.81], [1.6, 7.19, 13.9], [4.28, 10.78, 13.9], [9.29, 9.96, 14.0], [5.54, 9.96, 16.05], [5.36, 7.19, 16.14], [8.03, 10.78, 16.14], [8.11, 13.4, 16.24], [9.18, 9.81, 18.29], [4.28, 10.78, 18.39], [9.11, 7.19, 18.39], [4.47, 13.55, 18.48], [8.25, 13.58, 20.54], [8.05, 10.82, 20.65], [5.38, 7.15, 20.66], [5.48, 9.77, 20.63], [4.47, 13.41, 22.66], [1.55, 6.86, 22.67], [4.24, 10.79, 22.7], [9.37, 9.74, 22.84], [5.62, 10.02, 24.74], [5.56, 7.19, 25.56], [7.75, 11.3, 24.07], [8.14, 13.28, 25.58], [4.19, 8.33, 43.79], [9.08, 9.11, 43.52], [1.81, 6.46, 43.12], [5.33, 8.85, 42.81], [3.37, 11.13, 42.43], [4.65, 9.18, 41.3], [3.48, 10.31, 40.99], [9.58, 9.53, 40.77], [2.44, 6.8, 40.17], [4.03, 11.24, 39.81], [3.22, 7.67, 37.84], [3.07, 10.57, 37.52], [5.73, 9.61, 36.98], [2.19, 7.23, 36.69], [8.77, 8.57, 36.32], [2.98, 6.97, 35.24], [8.66, 9.39, 34.88], [2.55, 10.16, 34.59], [5.13, 9.29, 34.06], [8.04, 8.46, 33.73], [4.4, 8.45, 31.74], [8.99, 9.19, 31.44], [1.91, 6.63, 30.76], [5.36, 8.9, 30.54], [3.25, 11.07, 30.36], [4.45, 9.12, 29.15], [3.42, 10.41, 28.83], [9.51, 9.7, 28.48], [2.6, 7.16, 28.14], [4.19, 11.43, 27.9], [7.14, 4.74, 43.79], [4.52, 5.52, 43.52], [4.75, 2.86, 43.12], [8.28, 5.26, 42.81], [6.32, 7.54, 42.43], [7.6, 5.58, 41.3], [6.42, 6.72, 40.99], [5.02, 5.93, 40.77], [5.39, 3.2, 40.17], [6.98, 7.64, 39.81], [6.17, 4.08, 37.84], [6.02, 6.98, 37.52], [8.68, 6.02, 36.98], [5.14, 3.64, 36.69], [4.22, 4.98, 36.32], [5.93, 3.37, 35.24], [4.11, 5.8, 34.88], [5.5, 6.57, 34.59], [8.07, 5.69, 34.06], [3.49, 4.87, 33.73], [7.59, 4.73, 31.49], [4.52, 5.57, 31.41], [4.91, 2.94, 30.97], [8.49, 5.36, 30.34], [6.32, 7.6, 30.15], [7.62, 5.72, 28.96], [6.34, 6.76, 28.69], [4.99, 5.88, 28.65], [5.66, 3.23, 28.08], [6.7, 7.73, 27.47], [2.58, 1.15, 43.79], [7.47, 1.92, 43.52], [3.41, 13.65, 43.12], [3.73, 1.66, 42.81], [1.77, 3.95, 42.43], [3.05, 1.99, 41.3], [1.87, 3.12, 40.99], [7.97, 2.34, 40.77], [4.04, 13.98, 40.17], [2.43, 4.05, 39.81], [1.61, 0.49, 37.84], [1.47, 3.38, 37.52], [4.12, 2.42, 36.98], [0.59, 0.04, 36.69], [7.17, 1.38, 36.32], [4.58, 14.15, 35.24], [7.06, 2.21, 34.88], [0.94, 2.97, 34.59], [3.52, 2.1, 34.06], [6.44, 1.27, 33.73], [2.67, 1.49, 31.7], [7.48, 1.92, 31.45], [3.44, 13.64, 30.91], [3.85, 1.77, 30.65], [2.12, 4.32, 29.66], [3.25, 2.06, 29.13], [2.08, 3.07, 28.58], [0.65, 2.36, 28.59], [3.96, 13.99, 27.91], [2.7, 3.54, 27.13], [8.74, 11.93, 43.79], [6.13, 12.7, 43.52], [6.36, 10.05, 43.12], [9.88, 12.45, 42.81], [4.72, 0.35, 42.43], [9.21, 12.77, 41.3], [8.03, 13.9, 40.99], [6.63, 13.12, 40.77], [6.99, 10.39, 40.17], [5.38, 0.46, 39.81], [7.77, 11.27, 37.84], [7.63, 14.16, 37.52], [10.28, 13.2, 36.98], [6.75, 10.82, 36.69], [5.82, 12.16, 36.32], [7.53, 10.56, 35.24], [5.72, 12.99, 34.88], [7.1, 13.76, 34.59], [9.68, 12.88, 34.06], [5.1, 12.06, 33.73], [8.82, 12.07, 31.8], [6.06, 12.75, 31.42], [6.36, 10.14, 30.74], [9.88, 12.46, 30.66], [4.69, 0.35, 30.45], [9.09, 12.73, 29.22], [8.04, 14.01, 28.93], [6.6, 13.33, 28.63], [6.9, 10.62, 28.0], [5.63, 0.64, 27.99]], "relaxed_positions_A": [[7.7, 2.84, 6.61], [7.16, 0.5, 7.88], [2.14, 3.8, 7.87], [2.62, 6.29, 7.26], [3.98, 2.7, 9.35], [6.84, 3.46, 9.16], [3.73, 0.08, 9.44], [6.65, 6.29, 9.58], [2.86, 6.36, 11.57], [2.68, 3.59, 11.66], [0.0, 0.0, 11.66], [7.58, 2.62, 11.75], [6.51, 6.22, 13.81], [3.75, 0.0, 13.9], [6.43, 3.59, 13.9], [3.94, 2.77, 14.0], [7.69, 2.77, 16.05], [0.0, 0.0, 16.14], [2.68, 3.59, 16.14], [2.76, 6.22, 16.24], [3.83, 2.62, 18.29], [6.43, 3.59, 18.39], [3.75, 0.0, 18.39], [6.62, 6.36, 18.48], [2.95, 6.22, 20.41], [2.76, 3.41, 20.86], [0.03, 0.08, 20.6], [7.54, 2.69, 20.77], [6.43, 6.21, 22.89], [7.24, 14.15, 23.08], [6.27, 3.58, 22.92], [3.84, 2.61, 23.33], [7.54, 2.85, 25.08], [6.97, 0.21, 24.35], [2.47, 3.86, 25.44], [2.97, 6.31, 24.96], [5.56, 10.03, 6.61], [5.01, 7.69, 7.88], [7.5, 10.99, 7.87], [7.98, 13.48, 7.26], [9.33, 9.89, 9.35], [4.7, 10.65, 9.16], [9.09, 7.27, 9.44], [4.51, 13.48, 9.58], [8.22, 13.55, 11.57], [8.03, 10.78, 11.66], [5.36, 7.19, 11.66], [5.43, 9.81, 11.75], [4.36, 13.4, 13.81], [1.6, 7.19, 13.9], [4.28, 10.78, 13.9], [9.29, 9.96, 14.0], [5.54, 9.96, 16.05], [5.36, 7.19, 16.14], [8.03, 10.78, 16.14], [8.11, 13.4, 16.24], [9.18, 9.81, 18.29], [4.28, 10.78, 18.39], [9.11, 7.19, 18.39], [4.47, 13.55, 18.48], [8.26, 13.57, 20.54], [8.07, 10.8, 20.66], [5.39, 7.15, 20.66], [5.48, 9.79, 20.63], [4.48, 13.42, 22.67], [1.57, 6.83, 22.66], [4.25, 10.8, 22.7], [9.38, 9.72, 22.84], [5.61, 10.02, 24.76], [5.58, 7.21, 25.55], [7.75, 11.29, 24.03], [8.15, 13.27, 25.54], [4.16, 8.35, 43.78], [9.05, 9.13, 43.51], [1.77, 6.47, 43.11], [5.3, 8.87, 42.8], [3.34, 11.15, 42.42], [4.62, 9.19, 41.29], [3.44, 10.33, 40.98], [9.54, 9.54, 40.76], [2.41, 6.81, 40.16], [4.0, 11.25, 39.8], [3.19, 7.69, 37.83], [3.04, 10.59, 37.51], [5.7, 9.63, 36.97], [2.16, 7.25, 36.68], [8.74, 8.59, 36.31], [2.95, 6.98, 35.23], [8.63, 9.41, 34.87], [2.52, 10.18, 34.58], [5.09, 9.3, 34.05], [8.01, 8.48, 33.72], [4.38, 8.43, 31.75], [8.98, 9.2, 31.44], [1.89, 6.62, 30.77], [5.35, 8.89, 30.55], [3.25, 11.07, 30.38], [4.46, 9.12, 29.16], [3.42, 10.41, 28.85], [9.51, 9.71, 28.5], [2.58, 7.17, 28.15], [4.2, 11.44, 27.93], [7.11, 4.76, 43.78], [4.49, 5.53, 43.51], [4.72, 2.88, 43.11], [8.25, 5.27, 42.8], [6.29, 7.56, 42.42], [7.57, 5.6, 41.29], [6.39, 6.73, 40.98], [4.99, 5.95, 40.76], [5.35, 3.22, 40.16], [6.95, 7.66, 39.8], [6.14, 4.1, 37.83], [5.99, 6.99, 37.51], [8.65, 6.03, 36.97], [5.11, 3.65, 36.68], [4.19, 4.99, 36.31], [5.89, 3.39, 35.23], [4.08, 5.82, 34.87], [5.47, 6.58, 34.58], [8.04, 5.71, 34.05], [3.46, 4.88, 33.72], [7.57, 4.72, 31.5], [4.5, 5.57, 31.4], [4.88, 2.94, 30.99], [8.48, 5.36, 30.35], [6.32, 7.59, 30.16], [7.62, 5.71, 28.96], [6.35, 6.77, 28.7], [4.98, 5.9, 28.64], [5.63, 3.24, 28.06], [6.72, 7.75, 27.49], [2.55, 1.16, 43.78], [7.44, 1.94, 43.51], [3.38, 13.66, 43.11], [3.7, 1.68, 42.8], [1.74, 3.96, 42.42], [3.02, 2.01, 41.29], [1.84, 3.14, 40.98], [7.94, 2.36, 40.76], [4.01, 14.0, 40.16], [2.4, 4.07, 39.8], [1.58, 0.5, 37.83], [1.44, 3.4, 37.51], [4.09, 2.44, 36.97], [0.56, 0.06, 36.68], [7.14, 1.4, 36.31], [4.55, 14.17, 35.23], [7.03, 2.22, 34.87], [0.91, 2.99, 34.58], [3.49, 2.12, 34.05], [6.41, 1.29, 33.72], [2.64, 1.47, 31.7], [7.45, 1.92, 31.43], [3.42, 13.64, 30.96], [3.83, 1.77, 30.66], [2.11, 4.32, 29.68], [3.24, 2.06, 29.13], [2.07, 3.07, 28.6], [0.64, 2.36, 28.62], [3.95, 13.99, 27.91], [2.68, 3.53, 27.15], [8.71, 11.94, 43.78], [6.1, 12.72, 43.51], [6.33, 10.07, 43.11], [9.85, 12.46, 42.8], [4.68, 0.37, 42.42], [9.17, 12.79, 41.29], [8.0, 13.92, 40.98], [6.6, 13.14, 40.76], [6.96, 10.41, 40.16], [5.34, 0.47, 39.8], [7.74, 11.28, 37.83], [7.59, 14.18, 37.51], [10.25, 13.22, 36.97], [6.71, 10.84, 36.68], [5.79, 12.18, 36.31], [7.5, 10.58, 35.23], [5.68, 13.0, 34.87], [7.07, 13.77, 34.58], [9.65, 12.9, 34.05], [5.06, 12.07, 33.72], [8.8, 12.05, 31.8], [6.04, 12.76, 31.41], [6.35, 10.14, 30.77], [9.87, 12.46, 30.67], [4.68, 0.35, 30.47], [9.1, 12.74, 29.23], [8.04, 14.01, 28.95], [6.61, 13.33, 28.65], [6.9, 10.63, 28.02], [5.63, 0.65, 28.01]], "largest_force_eV_per_A": 0.071}, "notes_on_the_results": {"warnings": ["In the slab of BaSiO₃, the elements' potentials have shifted from the bulk's by amounts that differ by 0.30 eV, and their mean places its edges.", "The joined cell has rearranged, moving an atom of Al in AgAlTe₂ by 1.2 Å, and another search could end elsewhere."]}, "run_times": ["structure search with the learned potential PET-MAD and D3 (192 atoms): 567 s on 16 vCPUs (AMD EPYC).", "r²SCAN+rVV10 potentials and edges of a bulk crystal in our DFT code, 2 runs (8 to 20 atoms): 5 to 14 s each on 16 vCPUs (AMD EPYC).", "HSE06 band edges of a bulk crystal in our DFT code, 2 runs (8 to 20 atoms): 12 to 17 s each on 16 vCPUs (AMD EPYC).", "r²SCAN+rVV10 relaxation of a slab in our DFT code, 3 runs (72 to 192 atoms): 65 to 474 s each on 16 vCPUs (AMD EPYC).", "r²SCAN+rVV10 single point of a slab in our DFT code, 3 runs (72 to 192 atoms): 96 to 409 s each on 16 vCPUs (AMD EPYC, Intel Xeon)."]}